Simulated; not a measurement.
{"material": "I-42d ZnGeP₂(110) on R-3m NaTmS₂(10-14)", "family": "junctions of semiconductors and insulators", "design": {"substrate": "NaTmS2", "film": "ZnGeP2", "fit": 1}, "method": "One abrupt interface between two stoichiometric slabs in vacuum, at 0 K, with the film strained to the substrate. Indices are on the axes of each space group's standard setting. Each crystal was relaxed beforehand in r²SCAN+rVV10 in VASP. The learned potential PET-MAD ranked its faces and endings, and with D3 chose the arrangement, and but for magnetic metals and some other magnets set the film's thinning and inner displacements and each slab's far face, which DFT holds as they are. r²SCAN+rVV10 in our DFT code (PAW, 480 eV, dipole correction) relaxed up to 6 Å on each side of the interface, and the same atoms of each slab alone, for up to three pairs of endings. The values are those of the pair with the highest work of separation less the cost of its two cuts, which is the potential's less what the bare slabs gain in DFT. Band edges are those of the unstrained bulk crystals in HSE06, plus any spin–orbit shift from r²SCAN in VASP, lined up by the atoms' potentials in each slab's middle, and followed to the interface along any field there.", "check_against_measurements": {"summary": "The valence offsets were compared with published measurements on 103 pairs, whatever face was measured, and the conduction offsets on 40, many of them derived from measured gaps. They were 0.91 and 0.93 eV off (root mean square). Half of the valence offsets were within 0.38 eV, but 19 missed by over 1 eV, and the worst by 3.9 eV. Sorted afterwards, those with a face that is said to be made neutral by a partly filled plane, or with a warning of a field, did no better than predicting no change, and those with a gap of over 6 eV were about 1.2 eV off. The work and the dipole are unchecked. About a fifth of the library was added after this comparison: most of its magnets, ordered alloys and semimetals, every crystal of over 24 atoms, and those with Pr, Nd or a noble gas.", "properties": {"valence offset": {"bar": "missed, with a mean error in a change of 0.92 eV, against a bar of 0.35 and 1.76 for predicting no change", "least_change_taken_as_resolved": "0.95 eV"}, "conduction offset": {"bar": "missed, with a mean error in a change of 0.70 eV, against a bar of 0.35 and 1.42 for predicting no change", "least_change_taken_as_resolved": "0.95 eV"}}}, "known_limit": "Where our DFT code holds a lanthanide's 4f shell in the core, it uses pslibrary's PAW files with an added f projector. That projector was set by agreement with VASP, so a repeat in VASP isn't wholly independent. Our DFT code often warns that a k-mesh, which is shifted off Γ, lacks the crystal's symmetry. For 107 bulk crystals with that warning, the HSE06 gaps were within 0.1 eV of VASP's. Its effect on the slabs is untested.", "warnings": ["The 4f electrons of Tm are held in the core, as for a trivalent atom, by pslibrary's PAW files with an added f projector that was set by agreement with VASP.", "Nothing tests how far the two crystals would react in time, or whether this interface could be grown. Other faces, endings or oxygen contents can give very different values."], "substrate": {"formula": "NaTmS2", "space_group": "R-3m", "lattice_lengths_A": [3.896, 3.896, 19.649], "face": "(10-14)", "cells_in_the_ending": 1, "outer_planes_before_relaxing": "NaTmS₂, NaTmS₂ at 2.9 Å", "on_the_relaxed_bare_face": "each element's outermost atom lies at a depth of 0.0 Å for S, 0.1 Å for Na and 0.3 Å for Tm", "hse06_gap_eV": 3.17, "r2scan_rvv10_gap_without_spin_orbit_coupling_eV": 2.67, "spin_orbit_coupling_included": true, "bare_ionisation_energy_eV": 5.76, "bare_electron_affinity_eV": 2.6}, "film": {"formula": "ZnGeP2", "space_group": "I-42d", "lattice_lengths_A": [5.432, 5.432, 10.681], "face": "(110)", "cells_in_the_ending": 1, "outer_planes_before_relaxing": "ZnGeP₂, ZnGeP₂ at 1.9 Å", "on_the_relaxed_bare_face": "each element's outermost atom lies at a depth of 0.0 Å for P, 0.7 Å for Zn and 0.7 Å for Ge", "note": "The lattice lengths are the unstrained crystal's, and the bare levels the strained film's.", "hse06_gap_eV": 1.87, "r2scan_rvv10_gap_without_spin_orbit_coupling_eV": 1.39, "spin_orbit_coupling_included": true, "bare_ionisation_energy_eV": 5.7, "bare_electron_affinity_eV": 3.83}, "fit": "3 cells of ZnGeP₂(110) on 4 of NaTmS₂(10-14), with [1-10] along [1-210], in 123.8 Å² and 256 atoms; the film is strained by +1.4% and −0.8% in the plane and +0.2% along its normal", "values": {"valence_offset_eV": 1.26, "conduction_offset_eV": -0.04, "work_of_separation_J_per_m2": 0.64, "shortest_distance_across_A": 2.37, "interface_dipole_eV": 1.19, "alignment": "between types I and II, as the two conduction edges are nearly level"}, "standard_errors": {}, "definitions": {"valence_offset_eV": "The film's valence edge less the substrate's.", "conduction_offset_eV": "The film's conduction edge less the substrate's.", "work_of_separation_J_per_m2": "The energy to part the interface into two relaxed slabs, with the film still strained.", "shortest_distance_across_A": "The shortest distance between an atom of the substrate and one of the film.", "interface_dipole_eV": "How far joining raises the film's levels against the substrate's, from where a common vacuum level puts them."}, "search": ["the learned potential PET-MAD, with D3's dispersion, relaxed 32 placings, and has a work of separation of 0.68 J/m² for this one", "NaTmS₂ ends, before relaxing and in one cell of its face, in NaTmS₂, NaTmS₂ at 2.9 Å", "ZnGeP₂ ends, before relaxing and in one cell of its face, in ZnGeP₂, ZnGeP₂ at 1.9 Å", "the potential has no spin, and was given Y in place of Tm"], "other_endings": [], "bonding": "shortest distance across 2.37 Å (Ge–S, the film's atom first); contacts within 1.17 times their covalent radii and 0.7 Å of both atoms' shortest: Ge–S 1.6 per nm² at 2.37–2.49 Å, Zn–S 0.8 per nm² at 2.54 Å, P–Na 1.6 per nm² at 2.71–2.78 Å, P–Tm 3.2 per nm² at 2.71–2.95 Å", "structure": {"cell_A": [[-7.792, 0.0, 0.0], [-3.896, -15.892, 0.0], [0.0, 0.0, 56.0]], "symbols": "S Na Tm S S Na Tm S S Na Tm S S Na Tm S S Na Tm S S Na Tm S S Na Tm S S Na Tm S S Na Tm S S Na Tm S S Na Tm S S Na Tm S S Na Tm S S Na Tm S S Na Tm S S Na Tm S S Na Tm S S Na Tm S S Na Tm S S Na Tm S S Na Tm S S Na Tm S S Na Tm S S Na Tm S S Na Tm S S Na Tm S S Na Tm S S Na Tm S P Zn Ge P P Zn Ge P P Zn Ge P P Zn Ge P P Zn Ge P P Zn Ge P P Zn Ge P P Zn Ge P P Zn Ge P P Zn Ge P P Zn Ge P P Zn Ge P P Zn Ge P P Zn Ge P P Zn Ge P P Zn Ge P P Zn Ge P P Zn Ge P P Zn Ge P P Zn Ge P P Zn Ge P P Zn Ge P P Zn Ge P P Zn Ge P P Zn Ge P P Zn Ge P P Zn Ge P P Zn Ge P P Zn Ge P P Zn Ge P P Zn Ge P P Zn Ge P P Zn Ge P P Zn Ge P P Zn Ge P P Zn Ge P", "substrate_atoms": 112, "positions_from_the_learned_potential_A": [[-5.84, -1.5, 7.38], [-7.79, -3.57, 7.51], [-7.79, -7.67, 7.68], [-5.84, -5.74, 7.59], [-7.79, -7.52, 10.33], [-5.84, -1.66, 10.32], [-5.84, -5.58, 10.33], [-3.9, -3.71, 10.42], [-5.84, -5.53, 13.1], [-7.79, -7.64, 13.18], [-7.79, -3.67, 13.18], [-5.84, -1.8, 13.26], [-7.79, -3.62, 15.88], [-5.84, -5.73, 15.96], [-5.84, -1.76, 15.96], [-3.9, -7.84, 16.04], [-5.84, -1.71, 18.66], [-7.79, -3.82, 18.74], [-7.79, -7.79, 18.74], [-5.84, -5.93, 18.83], [-7.79, -7.77, 21.57], [-5.84, -1.85, 21.52], [-5.85, -5.85, 21.66], [-3.91, -3.95, 21.72], [-5.85, -5.72, 24.44], [-7.86, -8.08, 24.45], [-7.81, -3.79, 24.47], [-5.82, -1.78, 24.65], [-1.95, -1.5, 7.38], [-3.89, -3.57, 7.51], [-3.9, -7.67, 7.68], [-1.95, -5.74, 7.59], [-3.9, -7.52, 10.33], [-1.95, -1.66, 10.32], [-1.95, -5.58, 10.33], [-7.79, -3.71, 10.42], [-1.95, -5.53, 13.1], [-3.9, -7.64, 13.18], [-3.9, -3.67, 13.18], [-1.95, -1.8, 13.26], [-3.9, -3.62, 15.88], [-1.95, -5.73, 15.96], [-1.95, -1.76, 15.96], [-7.79, -7.84, 16.04], [-1.95, -1.71, 18.66], [-3.9, -3.82, 18.74], [-3.9, -7.79, 18.74], [-1.95, -5.93, 18.83], [-3.89, -7.77, 21.56], [-1.95, -1.86, 21.56], [-1.94, -5.84, 21.62], [-7.78, -3.94, 21.7], [-1.93, -5.72, 24.41], [-3.8, -8.06, 24.37], [-3.87, -3.83, 24.46], [-1.97, -1.91, 24.43], [-5.84, -9.45, 7.38], [-7.79, -11.51, 7.51], [-7.79, -15.62, 7.68], [-5.84, -13.68, 7.59], [-7.79, -15.46, 10.33], [-5.84, -9.6, 10.32], [-5.84, -13.53, 10.33], [-3.9, -11.65, 10.42], [-5.84, -13.48, 13.1], [-7.79, -15.59, 13.18], [-7.79, -11.61, 13.18], [-5.84, -9.75, 13.26], [-7.79, -11.57, 15.88], [-5.84, -13.68, 15.96], [-5.84, -9.7, 15.96], [-3.9, -15.78, 16.04], [-5.84, -9.66, 18.66], [-7.79, -11.77, 18.74], [-7.79, -15.74, 18.74], [-5.84, -13.87, 18.83], [-7.8, -15.71, 21.45], [-5.85, -9.87, 21.45], [-5.85, -13.8, 21.53], [-3.9, -11.88, 21.69], [-5.83, -13.91, 24.16], [-7.74, -15.81, 24.3], [-7.82, -12.12, 24.46], [-5.83, -10.35, 25.27], [-9.74, -9.45, 7.38], [-3.89, -11.51, 7.51], [-3.9, -15.62, 7.68], [-9.74, -13.68, 7.59], [-3.9, -15.46, 10.33], [-9.74, -9.6, 10.32], [-9.74, -13.53, 10.33], [-7.79, -11.65, 10.42], [-9.74, -13.48, 13.1], [-3.9, -15.59, 13.18], [-3.9, -11.61, 13.18], [-9.74, -9.75, 13.26], [-3.9, -11.57, 15.88], [-9.74, -13.68, 15.96], [-9.74, -9.7, 15.96], [-7.79, -15.78, 16.04], [-9.74, -9.66, 18.66], [-3.9, -11.77, 18.74], [-3.9, -15.74, 18.74], [-9.74, -13.87, 18.83], [-3.89, -15.71, 21.45], [-9.74, -9.88, 21.58], [-9.74, -13.81, 21.53], [-7.79, -11.88, 21.69], [-9.75, -13.96, 24.19], [-3.95, -15.84, 24.26], [-3.87, -12.13, 24.43], [-9.75, -10.28, 24.91], [-9.7, -15.83, 48.62], [-3.83, -4.13, 47.93], [-7.9, -14.76, 47.9], [-5.91, -5.24, 48.39], [-7.79, -2.43, 46.39], [-5.84, -1.07, 46.48], [-1.95, -1.14, 46.4], [-3.9, -2.43, 46.34], [-5.83, -5.1, 44.46], [-7.79, -14.37, 44.43], [-3.91, -3.77, 44.44], [-9.77, -15.69, 44.45], [-3.93, -2.43, 42.54], [-1.96, -1.12, 42.52], [-5.86, -1.12, 42.52], [-7.79, -2.43, 42.5], [-9.74, -15.67, 40.62], [-3.91, -3.76, 40.6], [-7.8, -14.36, 40.6], [-5.88, -5.08, 40.58], [-7.82, -2.43, 38.69], [-5.86, -1.12, 38.68], [-1.96, -1.12, 38.67], [-3.89, -2.43, 38.65], [-5.84, -5.08, 36.77], [-7.81, -14.36, 36.75], [-3.91, -3.77, 36.75], [-9.77, -15.68, 36.73], [-3.93, -2.43, 34.84], [-1.96, -1.12, 34.83], [-5.86, -1.12, 34.82], [-7.79, -2.43, 34.81], [-9.74, -15.67, 32.92], [-3.91, -3.76, 32.9], [-7.8, -14.36, 32.9], [-5.88, -5.08, 32.88], [-7.82, -2.36, 31.04], [-5.86, -1.03, 30.86], [-1.96, -1.06, 30.91], [-3.9, -2.37, 31.01], [-5.87, -5.08, 29.2], [-7.81, -3.8, 29.25], [-3.93, -3.83, 29.23], [-9.76, -15.75, 28.73], [-3.93, -2.78, 27.2], [-1.9, -1.57, 27.19], [-5.94, -1.65, 27.07], [-7.8, -2.91, 27.16], [-5.8, -10.53, 48.62], [-3.83, -14.73, 47.93], [-4.01, -9.46, 47.9], [-5.91, -15.83, 48.39], [-7.79, -13.02, 46.39], [-5.84, -11.66, 46.48], [-9.74, -11.74, 46.4], [-3.9, -13.03, 46.34], [-5.83, -15.7, 44.46], [-3.9, -9.07, 44.43], [-3.91, -14.36, 44.44], [-5.87, -10.39, 44.45], [-3.93, -13.03, 42.54], [-9.75, -11.71, 42.52], [-5.86, -11.71, 42.52], [-7.79, -13.03, 42.5], [-5.84, -10.38, 40.62], [-3.91, -14.36, 40.6], [-3.91, -9.06, 40.6], [-5.88, -15.68, 40.58], [-7.82, -13.03, 38.69], [-5.86, -11.71, 38.68], [-9.75, -11.71, 38.67], [-3.89, -13.03, 38.65], [-5.84, -15.67, 36.77], [-3.91, -9.06, 36.75], [-3.91, -14.36, 36.75], [-5.88, -10.38, 36.73], [-3.93, -13.03, 34.84], [-9.75, -11.71, 34.83], [-5.86, -11.71, 34.82], [-7.79, -13.03, 34.81], [-5.84, -10.38, 32.92], [-3.91, -14.36, 32.9], [-3.91, -9.06, 32.9], [-5.88, -15.68, 32.88], [-7.83, -13.09, 30.94], [-5.86, -11.74, 30.96], [-9.75, -11.73, 30.94], [-3.88, -13.09, 30.9], [-5.84, -15.72, 28.88], [-7.82, -14.37, 28.9], [-3.88, -14.37, 28.9], [-5.86, -10.28, 29.1], [-3.93, -12.85, 27.14], [-9.68, -11.51, 27.13], [-5.93, -11.64, 27.24], [-7.79, -12.94, 27.06], [-1.91, -5.24, 48.62], [-7.73, -9.43, 47.93], [-7.9, -4.16, 47.9], [-9.81, -10.54, 48.39], [-3.89, -7.73, 46.39], [-1.94, -6.36, 46.48], [-5.84, -6.44, 46.4], [-7.8, -7.73, 46.34], [-9.73, -10.4, 44.46], [-7.79, -3.78, 44.43], [-7.81, -9.07, 44.44], [-1.98, -5.09, 44.45], [-7.82, -7.73, 42.54], [-5.86, -6.41, 42.52], [-1.96, -6.42, 42.52], [-3.89, -7.73, 42.5], [-1.95, -5.08, 40.62], [-7.81, -9.06, 40.6], [-7.8, -3.77, 40.6], [-9.77, -10.38, 40.58], [-3.93, -7.73, 38.69], [-1.96, -6.41, 38.68], [-5.86, -6.42, 38.67], [-7.79, -7.73, 38.65], [-9.74, -10.38, 36.77], [-7.81, -3.76, 36.75], [-7.8, -9.06, 36.75], [-1.98, -5.08, 36.73], [-7.82, -7.73, 34.84], [-5.86, -6.41, 34.83], [-1.96, -6.42, 34.82], [-3.89, -7.73, 34.81], [-1.95, -5.08, 32.92], [-7.81, -9.06, 32.9], [-7.8, -3.77, 32.9], [-9.77, -10.38, 32.88], [-3.92, -7.72, 31.04], [-1.95, -6.47, 31.07], [-5.86, -6.45, 31.04], [-7.79, -7.73, 31.02], [-9.75, -10.29, 29.11], [-3.91, -8.98, 29.08], [-7.8, -9.02, 29.11], [-1.98, -5.07, 29.19], [-7.88, -7.71, 27.19], [-5.83, -6.56, 27.41], [-2.08, -6.65, 27.56], [-3.9, -7.79, 27.06]], "relaxed_positions_A": [[-5.84, -1.5, 7.38], [-7.79, -3.57, 7.51], [-7.79, -7.67, 7.68], [-5.84, -5.74, 7.59], [-7.79, -7.52, 10.33], [-5.84, -1.66, 10.32], [-5.84, -5.58, 10.33], [-3.9, -3.71, 10.42], [-5.84, -5.53, 13.1], [-7.79, -7.64, 13.18], [-7.79, -3.67, 13.18], [-5.84, -1.8, 13.26], [-7.79, -3.62, 15.88], [-5.84, -5.73, 15.96], [-5.84, -1.76, 15.96], [-3.9, -7.84, 16.04], [-5.84, -1.71, 18.66], [-7.79, -3.82, 18.74], [-7.79, -7.79, 18.74], [-5.84, -5.93, 18.83], [-7.8, -7.75, 21.51], [-5.84, -1.86, 21.51], [-5.85, -5.86, 21.62], [-3.92, -4.01, 21.67], [-5.86, -5.7, 24.35], [-7.84, -8.11, 24.39], [-7.83, -3.83, 24.36], [-5.81, -1.88, 24.54], [-1.95, -1.5, 7.38], [-3.89, -3.57, 7.51], [-3.9, -7.67, 7.68], [-1.95, -5.74, 7.59], [-3.9, -7.52, 10.33], [-1.95, -1.66, 10.32], [-1.95, -5.58, 10.33], [-7.79, -3.71, 10.42], [-1.95, -5.53, 13.1], [-3.9, -7.64, 13.18], [-3.9, -3.67, 13.18], [-1.95, -1.8, 13.26], [-3.9, -3.62, 15.88], [-1.95, -5.73, 15.96], [-1.95, -1.76, 15.96], [-7.79, -7.84, 16.04], [-1.95, -1.71, 18.66], [-3.9, -3.82, 18.74], [-3.9, -7.79, 18.74], [-1.95, -5.93, 18.83], [-3.89, -7.75, 21.5], [-1.95, -1.88, 21.5], [-1.94, -5.85, 21.58], [-7.77, -3.99, 21.65], [-1.93, -5.72, 24.33], [-3.78, -8.09, 24.29], [-3.86, -3.86, 24.36], [-1.97, -2.02, 24.26], [-5.84, -9.45, 7.38], [-7.79, -11.51, 7.51], [-7.79, -15.62, 7.68], [-5.84, -13.68, 7.59], [-7.79, -15.46, 10.33], [-5.84, -9.6, 10.32], [-5.84, -13.53, 10.33], [-3.9, -11.65, 10.42], [-5.84, -13.48, 13.1], [-7.79, -15.59, 13.18], [-7.79, -11.61, 13.18], [-5.84, -9.75, 13.26], [-7.79, -11.57, 15.88], [-5.84, -13.68, 15.96], [-5.84, -9.7, 15.96], [-3.9, -15.78, 16.04], [-5.84, -9.66, 18.66], [-7.79, -11.77, 18.74], [-7.79, -15.74, 18.74], [-5.84, -13.87, 18.83], [-7.8, -15.69, 21.4], [-5.85, -9.89, 21.46], [-5.85, -13.83, 21.5], [-3.9, -11.93, 21.68], [-5.83, -13.94, 24.08], [-7.72, -15.87, 24.28], [-7.82, -12.18, 24.39], [-5.83, -10.45, 25.16], [-9.74, -9.45, 7.38], [-3.89, -11.51, 7.51], [-3.9, -15.62, 7.68], [-9.74, -13.68, 7.59], [-3.9, -15.46, 10.33], [-9.74, -9.6, 10.32], [-9.74, -13.53, 10.33], [-7.79, -11.65, 10.42], [-9.74, -13.48, 13.1], [-3.9, -15.59, 13.18], [-3.9, -11.61, 13.18], [-9.74, -9.75, 13.26], [-3.9, -11.57, 15.88], [-9.74, -13.68, 15.96], [-9.74, -9.7, 15.96], [-7.79, -15.78, 16.04], [-9.74, -9.66, 18.66], [-3.9, -11.77, 18.74], [-3.9, -15.74, 18.74], [-9.74, -13.87, 18.83], [-3.89, -15.69, 21.39], [-9.73, -9.9, 21.59], [-9.74, -13.83, 21.5], [-7.79, -11.94, 21.67], [-9.75, -13.99, 24.13], [-3.96, -15.9, 24.24], [-3.86, -12.19, 24.36], [-9.75, -10.38, 24.82], [-9.7, -15.83, 48.58], [-3.83, -4.13, 47.9], [-7.9, -14.75, 47.87], [-5.91, -5.23, 48.36], [-7.79, -2.42, 46.36], [-5.84, -1.06, 46.45], [-1.95, -1.14, 46.36], [-3.9, -2.43, 46.31], [-5.84, -5.1, 44.43], [-7.8, -14.36, 44.4], [-3.92, -3.76, 44.4], [-9.77, -15.68, 44.41], [-3.93, -2.43, 42.51], [-1.96, -1.11, 42.49], [-5.86, -1.11, 42.49], [-7.79, -2.42, 42.47], [-9.74, -15.67, 40.58], [-3.92, -3.76, 40.56], [-7.81, -14.35, 40.56], [-5.88, -5.08, 40.55], [-7.83, -2.43, 38.66], [-5.86, -1.11, 38.64], [-1.96, -1.11, 38.64], [-3.9, -2.42, 38.62], [-5.84, -5.07, 36.74], [-7.81, -14.35, 36.72], [-3.91, -3.76, 36.72], [-9.78, -15.67, 36.7], [-3.93, -2.43, 34.81], [-1.96, -1.11, 34.79], [-5.86, -1.11, 34.79], [-7.79, -2.42, 34.77], [-9.74, -15.67, 32.89], [-3.92, -3.76, 32.87], [-7.81, -14.35, 32.87], [-5.88, -5.08, 32.85], [-7.83, -2.37, 30.99], [-5.86, -1.04, 30.84], [-1.97, -1.06, 30.91], [-3.91, -2.37, 30.96], [-5.88, -5.08, 29.16], [-7.82, -3.78, 29.18], [-3.93, -3.83, 29.16], [-9.77, -15.77, 28.7], [-3.9, -2.79, 27.11], [-1.89, -1.57, 27.36], [-5.94, -1.67, 27.02], [-7.83, -2.9, 27.06], [-5.81, -10.53, 48.58], [-3.83, -14.72, 47.9], [-4.01, -9.45, 47.87], [-5.91, -15.83, 48.36], [-7.79, -13.02, 46.36], [-5.84, -11.65, 46.45], [-9.74, -11.73, 46.36], [-3.9, -13.02, 46.31], [-5.84, -15.69, 44.43], [-3.9, -9.07, 44.4], [-3.92, -14.36, 44.4], [-5.88, -10.38, 44.41], [-3.93, -13.02, 42.51], [-9.76, -11.7, 42.49], [-5.86, -11.71, 42.49], [-7.79, -13.02, 42.47], [-5.84, -10.37, 40.58], [-3.92, -14.35, 40.56], [-3.91, -9.06, 40.56], [-5.88, -15.67, 40.55], [-7.83, -13.02, 38.66], [-5.86, -11.7, 38.64], [-9.76, -11.71, 38.64], [-3.9, -13.02, 38.62], [-5.84, -15.67, 36.74], [-3.92, -9.05, 36.72], [-3.91, -14.35, 36.72], [-5.88, -10.37, 36.7], [-3.93, -13.02, 34.81], [-9.76, -11.7, 34.79], [-5.86, -11.71, 34.79], [-7.79, -13.02, 34.77], [-5.84, -10.37, 32.89], [-3.92, -14.35, 32.87], [-3.91, -9.06, 32.87], [-5.88, -15.67, 32.85], [-7.84, -13.07, 30.9], [-5.85, -11.74, 30.93], [-9.76, -11.72, 30.92], [-3.88, -13.09, 30.86], [-5.85, -15.68, 28.91], [-7.85, -14.36, 28.87], [-3.87, -14.37, 28.86], [-5.85, -10.29, 29.04], [-3.93, -12.88, 27.07], [-9.68, -11.55, 27.07], [-5.94, -11.67, 27.19], [-7.79, -12.98, 26.99], [-1.91, -5.23, 48.58], [-7.73, -9.42, 47.9], [-7.9, -4.15, 47.87], [-9.81, -10.53, 48.36], [-3.89, -7.72, 46.36], [-1.95, -6.36, 46.45], [-5.85, -6.43, 46.36], [-7.8, -7.72, 46.31], [-9.73, -10.39, 44.43], [-7.8, -3.77, 44.4], [-7.81, -9.06, 44.4], [-1.98, -5.08, 44.41], [-7.83, -7.72, 42.51], [-5.86, -6.41, 42.49], [-1.96, -6.41, 42.49], [-3.9, -7.72, 42.47], [-1.95, -5.07, 40.58], [-7.81, -9.05, 40.56], [-7.81, -3.76, 40.56], [-9.78, -10.37, 40.55], [-3.93, -7.72, 38.66], [-1.96, -6.41, 38.64], [-5.86, -6.41, 38.64], [-7.79, -7.72, 38.62], [-9.74, -10.37, 36.74], [-7.81, -3.76, 36.72], [-7.81, -9.06, 36.72], [-1.98, -5.08, 36.7], [-7.83, -7.72, 34.81], [-5.86, -6.41, 34.79], [-1.96, -6.41, 34.79], [-3.9, -7.72, 34.77], [-1.95, -5.07, 32.89], [-7.81, -9.05, 32.87], [-7.81, -3.76, 32.87], [-9.78, -10.37, 32.85], [-3.93, -7.72, 30.99], [-1.95, -6.48, 31.04], [-5.86, -6.44, 31.01], [-7.78, -7.74, 30.97], [-9.75, -10.31, 29.05], [-3.9, -8.99, 29.02], [-7.8, -9.04, 29.05], [-1.98, -5.08, 29.15], [-7.89, -7.73, 27.14], [-5.84, -6.6, 27.42], [-2.11, -6.68, 27.55], [-3.93, -7.8, 26.98]], "largest_force_eV_per_A": 0.037}, "run_times": ["structure search with the learned potential PET-MAD and D3 (256 atoms): 469 s on 16 vCPUs (AMD EPYC).", "r²SCAN+rVV10 potentials and edges of a bulk crystal in our DFT code, 2 runs (4 to 8 atoms): 5 to 8 s each on 16 vCPUs (AMD EPYC, Intel Xeon).", "HSE06 band edges of a bulk crystal in our DFT code (4 atoms): 19 s on 16 vCPUs (AMD EPYC).", "HSE06 band edges of a bulk crystal in our DFT code (8 atoms): 21 s on 16 vCPUs (AMD EPYC).", "r²SCAN+rVV10 relaxation of a slab in our DFT code, 3 runs (112 to 256 atoms): 139 to 822 s each on 16 vCPUs (AMD EPYC, Intel Xeon).", "r²SCAN+rVV10 single point of a slab in our DFT code (256 atoms): 448 s on 60 vCPUs (AMD EPYC).", "r²SCAN+rVV10 single point of a slab in our DFT code, 2 runs (112 to 144 atoms): 113 to 191 s each on 16 vCPUs (AMD EPYC, Intel Xeon)."]}